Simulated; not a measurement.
{"series": "Selective deposition: each precursor on a layer of nPrCOOH [butanoic acid] on amorphous SiO₂ with 4.1 OH per nm²", "what_changes": "the precursor", "about": "These values are gathered from the members' own records, and the series may have further members that aren't given here. A pair of members is compared in the methods that have both. The methods disagree on it if two put it in opposite orders, each by more than any stated margin, and it's otherwise too close to tell if one is within that margin. Signs are counted likewise. A percentage is null where the mean size is within the margin. Agreement between methods doesn't show that they're right.", "quantities": [{"quantity": "the whole precursor's adsorption energy on the full layer, in eV", "methods_and_checks": ["Plane-wave PAW DFT on slabs in the DFT code. Learned potentials proposed the structures, r²SCAN+rVV10 converged them, and any other method is a single point on those. Energies have no zero-point terms. Each member has the fastest of its searched reactions, by transition-state theory at 250 °C and 10 Pa, so the sort can change along the series. A product can fall back until its by-product leaves, or until a further step uses it up, which is assumed to take a second. An H atom that splits off an arriving molecule on a metal is assumed not to return. The layer is one packing in a small periodic cell, on an ideal slab, and a missing molecule repeats in every cell. A real layer has a range of gaps, and boundaries and dirt, and can spread aside to make room. A co-reactant can also change it, as by hydrolysing a silane's remaining ligands. So these numbers don't say whether a real film grows. No barrier in a layer has been checked against a measurement. Forty cases on layers were searched again, from another seed and with twice the effort. In r²SCAN+rVV10, 76 bound states moved by 0.06 eV on average (5% of the binding), and three were lower by 0.2 to 0.9 eV. 126 reactions' tops moved by 0.15 eV (13% of their mean distance from the gas's level): 12 were lower by 0.2 to 1.3 eV, and 14 higher by 0.2 to 1.0. So the fastest rate at 250 °C moved over a hundredfold on 17 of 75 faces. Both searches share their potentials and their rules for sites, and can miss the same path. These are calculated steps on ideal slabs, and no forecast of whether or where a film grows, even where the methods agree. A rule that we built on such steps called 22 of 50 published cases of selective deposition rightly (44%), where always saying “no selectivity” gets 25."], "members": [{"member": "Hf(NMe₂)₄ [tetrakis(dimethylamido)hafnium]", "r²SCAN+rVV10": -0.84, "rev-vdW-DF2": -0.75, "optB88-vdW": -1.18, "HSE06-D3(BJ)": -0.84, "ωB97M-V": -0.97}, {"member": "HfCl₄ [hafnium tetrachloride]", "r²SCAN+rVV10": -1.65, "rev-vdW-DF2": -1.37, "optB88-vdW": -1.67, "HSE06-D3(BJ)": -1.65, "ωB97M-V": -1.79}, {"member": "HfCp(NMe₂)₃ [(cyclopentadienyl)tris(dimethylamido)hafnium]", "r²SCAN+rVV10": -0.84, "rev-vdW-DF2": -0.79, "optB88-vdW": -1.2, "HSE06-D3(BJ)": -0.9, "ωB97M-V": -0.97}, {"member": "Mo(CO)₆ [hexacarbonylmolybdenum]", "r²SCAN+rVV10": -0.54, "rev-vdW-DF2": -0.46, "optB88-vdW": -0.74, "HSE06-D3(BJ)": -0.59, "ωB97M-V": -0.59}, {"member": "MoCl₅ [molybdenum pentachloride]", "r²SCAN+rVV10": -1.27, "rev-vdW-DF2": -1.1, "optB88-vdW": -1.43, "HSE06-D3(BJ)": -1.32}, {"member": "MoO₂Cl₂ [dichlorodioxomolybdenum]", "r²SCAN+rVV10": -0.79, "rev-vdW-DF2": -0.63, "optB88-vdW": -0.9, "HSE06-D3(BJ)": -0.86, "ωB97M-V": -0.86}, {"member": "Ru(EtCp)₂ [bis(ethylcyclopentadienyl)ruthenium]", "r²SCAN+rVV10": -0.85, "rev-vdW-DF2": -0.8, "optB88-vdW": -1.17, "HSE06-D3(BJ)": -0.9, "ωB97M-V": -0.99}, {"member": "Ru(tmm)(CO)₃ [tricarbonyl(trimethylenemethane)ruthenium]", "r²SCAN+rVV10": -0.7, "rev-vdW-DF2": -0.63, "optB88-vdW": -0.94, "HSE06-D3(BJ)": -0.69, "ωB97M-V": -0.75}, {"member": "RuO₄ [ruthenium tetroxide]", "r²SCAN+rVV10": -0.57, "rev-vdW-DF2": -0.41, "optB88-vdW": -0.6, "HSE06-D3(BJ)": -0.54}], "agreement": {"margin": 0.1, "all methods": {"on_each_member's_sign": {"agree": 9, "disagree": 0}, "on_each_pair's_order": {"agree": 27, "disagree": 0, "too_close_to_tell": 9}}, "rev-vdW-DF2 against r²SCAN+rVV10": {"on_each_member's_sign": {"agree": 9, "disagree": 0}, "on_each_pair's_order": {"agree": 28, "disagree": 0, "too_close_to_tell": 8}, "mean_difference": 0.123, "mean_absolute_difference_as_percent_of_the_mean_size": 13.8, "mean_absolute_difference_in_changes_between_members_as_percent_of_their_mean_size": 22.4}, "optB88-vdW against r²SCAN+rVV10": {"on_each_member's_sign": {"agree": 9, "disagree": 0}, "on_each_pair's_order": {"agree": 28, "disagree": 0, "too_close_to_tell": 8}, "mean_difference": -0.198, "mean_absolute_difference_as_percent_of_the_mean_size": 22.1, "mean_absolute_difference_in_changes_between_members_as_percent_of_their_mean_size": 40.5}, "HSE06-D3(BJ) against r²SCAN+rVV10": {"on_each_member's_sign": {"agree": 9, "disagree": 0}, "on_each_pair's_order": {"agree": 27, "disagree": 0, "too_close_to_tell": 9}, "mean_difference": -0.0267, "mean_absolute_difference_as_percent_of_the_mean_size": 4.0, "mean_absolute_difference_in_changes_between_members_as_percent_of_their_mean_size": 11.0}, "ωB97M-V against r²SCAN+rVV10": {"on_each_member's_sign": {"agree": 7, "disagree": 0}, "on_each_pair's_order": {"agree": 14, "disagree": 0, "too_close_to_tell": 7}, "mean_difference": -0.101, "mean_absolute_difference_as_percent_of_the_mean_size": 11.4, "mean_absolute_difference_in_changes_between_members_as_percent_of_their_mean_size": 13.9}}}, {"quantity": "the energy of the fastest reaction's top on the full layer, from the reactants, in eV", "methods_and_checks": ["Plane-wave PAW DFT on slabs in the DFT code. Learned potentials proposed the structures, r²SCAN+rVV10 converged them, and any other method is a single point on those. Energies have no zero-point terms. Each member has the fastest of its searched reactions, by transition-state theory at 250 °C and 10 Pa, so the sort can change along the series. A product can fall back until its by-product leaves, or until a further step uses it up, which is assumed to take a second. An H atom that splits off an arriving molecule on a metal is assumed not to return. The layer is one packing in a small periodic cell, on an ideal slab, and a missing molecule repeats in every cell. A real layer has a range of gaps, and boundaries and dirt, and can spread aside to make room. A co-reactant can also change it, as by hydrolysing a silane's remaining ligands. So these numbers don't say whether a real film grows. No barrier in a layer has been checked against a measurement. Forty cases on layers were searched again, from another seed and with twice the effort. In r²SCAN+rVV10, 76 bound states moved by 0.06 eV on average (5% of the binding), and three were lower by 0.2 to 0.9 eV. 126 reactions' tops moved by 0.15 eV (13% of their mean distance from the gas's level): 12 were lower by 0.2 to 1.3 eV, and 14 higher by 0.2 to 1.0. So the fastest rate at 250 °C moved over a hundredfold on 17 of 75 faces. Both searches share their potentials and their rules for sites, and can miss the same path. These are calculated steps on ideal slabs, and no forecast of whether or where a film grows, even where the methods agree. A rule that we built on such steps called 22 of 50 published cases of selective deposition rightly (44%), where always saying “no selectivity” gets 25."], "members": [{"member": "Hf(NMe₂)₄ [tetrakis(dimethylamido)hafnium]", "note": "O–H* + Hf(NMe₂)₄ → O–Hf(NMe₂)₃* + HNMe₂.", "r²SCAN+rVV10": 0.33, "rev-vdW-DF2": 0.65, "optB88-vdW": 0.11, "HSE06-D3(BJ)": 0.55, "ωB97M-V": 0.14}, {"member": "HfCl₄ [hafnium tetrachloride]", "note": "[C₄H₇O₂]* + HfCl₄ → Cl* + [C₄H₇O₂]HfCl₃, where the inhibitor's group is in square brackets.", "r²SCAN+rVV10": -0.1, "rev-vdW-DF2": 0.13, "optB88-vdW": -0.17, "HSE06-D3(BJ)": -0.09, "ωB97M-V": -0.3}, {"member": "HfCp(NMe₂)₃ [(cyclopentadienyl)tris(dimethylamido)hafnium]", "note": "O–H* + HfCp(NMe₂)₃ → O–Hf(C₅H₅)(NMe₂)₂* + HNMe₂. Its top is a constrained structure, and no saddle.", "r²SCAN+rVV10": 0.21, "rev-vdW-DF2": 0.5, "optB88-vdW": -0.12, "HSE06-D3(BJ)": 0.42, "ωB97M-V": -0.19}, {"member": "Mo(CO)₆ [hexacarbonylmolybdenum]", "note": "[C₄H₇O₂]* + Mo(CO)₆ → [C₄H₇O₂]Mo(CO)₅* + CO, where the inhibitor's group is in square brackets.", "r²SCAN+rVV10": 0.43, "rev-vdW-DF2": 0.56, "optB88-vdW": 0.13, "HSE06-D3(BJ)": 0.46, "ωB97M-V": 0.33}, {"member": "MoCl₅ [molybdenum pentachloride]", "note": "[C₄H₇O₂]* + MoCl₅ → Cl* + [C₄H₇O₂]MoCl₄, where the inhibitor's group is in square brackets.", "r²SCAN+rVV10": 0.63, "rev-vdW-DF2": 0.78, "optB88-vdW": 0.42, "HSE06-D3(BJ)": 0.73}, {"member": "MoO₂Cl₂ [dichlorodioxomolybdenum]", "note": "O–H* + MoO₂Cl₂ → O–MoO₂Cl* + HCl.", "r²SCAN+rVV10": 0.8, "rev-vdW-DF2": 1.01, "optB88-vdW": 0.76, "HSE06-D3(BJ)": 0.87, "ωB97M-V": 0.76}, {"member": "Ru(EtCp)₂ [bis(ethylcyclopentadienyl)ruthenium]", "note": "O–H* + Ru(EtCp)₂ → O–Ru(EtCp)* + EtCpH.", "r²SCAN+rVV10": 3.23, "rev-vdW-DF2": 3.38, "optB88-vdW": 2.77, "HSE06-D3(BJ)": 3.6, "ωB97M-V": 3.2}, {"member": "Ru(tmm)(CO)₃ [tricarbonyl(trimethylenemethane)ruthenium]", "note": "Ru(tmm)(CO)₃ → Ru(tmm)(CO)₂* + CO.", "r²SCAN+rVV10": 1.29, "rev-vdW-DF2": 1.47, "optB88-vdW": 1.0, "HSE06-D3(BJ)": 1.42, "ωB97M-V": 0.95}, {"member": "RuO₄ [ruthenium tetroxide]", "note": "[C₄H₆O₂]H* + RuO₄ → [C₄H₆O₂]ORuO₂(OH)*, where the inhibitor's group is in square brackets.", "r²SCAN+rVV10": 0.56, "rev-vdW-DF2": 0.62, "optB88-vdW": 0.5, "HSE06-D3(BJ)": 0.54}], "agreement": {"margin": 0.1, "all methods": {"on_each_member's_sign": {"agree": 7, "disagree": 2}, "on_each_pair's_order": {"agree": 30, "disagree": 0, "too_close_to_tell": 6}}, "rev-vdW-DF2 against r²SCAN+rVV10": {"on_each_member's_sign": {"agree": 8, "disagree": 0, "too_close_to_tell": 1}, "on_each_pair's_order": {"agree": 31, "disagree": 0, "too_close_to_tell": 5}, "mean_difference": 0.191, "mean_absolute_difference_as_percent_of_the_mean_size": 22.7, "mean_absolute_difference_in_changes_between_members_as_percent_of_their_mean_size": 9.8}, "optB88-vdW against r²SCAN+rVV10": {"on_each_member's_sign": {"agree": 7, "disagree": 1, "too_close_to_tell": 1}, "on_each_pair's_order": {"agree": 33, "disagree": 0, "too_close_to_tell": 3}, "mean_difference": -0.22, "mean_absolute_difference_as_percent_of_the_mean_size": 26.1, "mean_absolute_difference_in_changes_between_members_as_percent_of_their_mean_size": 17.1}, "HSE06-D3(BJ) against r²SCAN+rVV10": {"on_each_member's_sign": {"agree": 8, "disagree": 0, "too_close_to_tell": 1}, "on_each_pair's_order": {"agree": 31, "disagree": 0, "too_close_to_tell": 5}, "mean_difference": 0.124, "mean_absolute_difference_as_percent_of_the_mean_size": 15.3, "mean_absolute_difference_in_changes_between_members_as_percent_of_their_mean_size": 14.7}, "ωB97M-V against r²SCAN+rVV10": {"on_each_member's_sign": {"agree": 5, "disagree": 1, "too_close_to_tell": 1}, "on_each_pair's_order": {"agree": 20, "disagree": 0, "too_close_to_tell": 1}, "mean_difference": -0.186, "mean_absolute_difference_as_percent_of_the_mean_size": 20.3, "mean_absolute_difference_in_changes_between_members_as_percent_of_their_mean_size": 14.3}}}, {"quantity": "the whole precursor's adsorption energy on the layer with one molecule missing, in eV", "methods_and_checks": ["Plane-wave PAW DFT on slabs in the DFT code. Learned potentials proposed the structures, r²SCAN+rVV10 converged them, and any other method is a single point on those. Energies have no zero-point terms. Each member has the fastest of its searched reactions, by transition-state theory at 250 °C and 10 Pa, so the sort can change along the series. A product can fall back until its by-product leaves, or until a further step uses it up, which is assumed to take a second. An H atom that splits off an arriving molecule on a metal is assumed not to return. The layer is one packing in a small periodic cell, on an ideal slab, and a missing molecule repeats in every cell. A real layer has a range of gaps, and boundaries and dirt, and can spread aside to make room. A co-reactant can also change it, as by hydrolysing a silane's remaining ligands. So these numbers don't say whether a real film grows. No barrier in a layer has been checked against a measurement. Forty cases on layers were searched again, from another seed and with twice the effort. In r²SCAN+rVV10, 76 bound states moved by 0.06 eV on average (5% of the binding), and three were lower by 0.2 to 0.9 eV. 126 reactions' tops moved by 0.15 eV (13% of their mean distance from the gas's level): 12 were lower by 0.2 to 1.3 eV, and 14 higher by 0.2 to 1.0. So the fastest rate at 250 °C moved over a hundredfold on 17 of 75 faces. Both searches share their potentials and their rules for sites, and can miss the same path. These are calculated steps on ideal slabs, and no forecast of whether or where a film grows, even where the methods agree. A rule that we built on such steps called 22 of 50 published cases of selective deposition rightly (44%), where always saying “no selectivity” gets 25."], "members": [{"member": "Hf(NMe₂)₄ [tetrakis(dimethylamido)hafnium]", "r²SCAN+rVV10": -1.03, "rev-vdW-DF2": -0.82, "optB88-vdW": -1.28, "HSE06-D3(BJ)": -0.91, "ωB97M-V": -1.09}, {"member": "HfCl₄ [hafnium tetrachloride]", "r²SCAN+rVV10": -1.84, "rev-vdW-DF2": -1.53, "optB88-vdW": -1.78, "HSE06-D3(BJ)": -1.74, "ωB97M-V": -1.98}, {"member": "HfCp(NMe₂)₃ [(cyclopentadienyl)tris(dimethylamido)hafnium]", "r²SCAN+rVV10": -1.21, "rev-vdW-DF2": -1.1, "optB88-vdW": -1.55, "HSE06-D3(BJ)": -1.2, "ωB97M-V": -1.31}, {"member": "Mo(CO)₆ [hexacarbonylmolybdenum]", "r²SCAN+rVV10": -0.71, "rev-vdW-DF2": -0.62, "optB88-vdW": -0.89, "HSE06-D3(BJ)": -0.76, "ωB97M-V": -0.73}, {"member": "MoCl₅ [molybdenum pentachloride]", "r²SCAN+rVV10": -1.18, "rev-vdW-DF2": -1.03, "optB88-vdW": -1.33, "HSE06-D3(BJ)": -1.2}, {"member": "MoO₂Cl₂ [dichlorodioxomolybdenum]", "r²SCAN+rVV10": -0.77, "rev-vdW-DF2": -0.64, "optB88-vdW": -0.84, "HSE06-D3(BJ)": -0.8, "ωB97M-V": -0.79}, {"member": "Ru(EtCp)₂ [bis(ethylcyclopentadienyl)ruthenium]", "r²SCAN+rVV10": -0.81, "rev-vdW-DF2": -0.71, "optB88-vdW": -1.06, "HSE06-D3(BJ)": -0.79, "ωB97M-V": -0.91}, {"member": "Ru(tmm)(CO)₃ [tricarbonyl(trimethylenemethane)ruthenium]", "r²SCAN+rVV10": -0.63, "rev-vdW-DF2": -0.54, "optB88-vdW": -0.8, "HSE06-D3(BJ)": -0.62, "ωB97M-V": -0.66}, {"member": "RuO₄ [ruthenium tetroxide]", "r²SCAN+rVV10": -0.58, "rev-vdW-DF2": -0.38, "optB88-vdW": -0.58, "HSE06-D3(BJ)": -0.51}], "agreement": {"margin": 0.1, "all methods": {"on_each_member's_sign": {"agree": 9, "disagree": 0}, "on_each_pair's_order": {"agree": 28, "disagree": 0, "too_close_to_tell": 8}}, "rev-vdW-DF2 against r²SCAN+rVV10": {"on_each_member's_sign": {"agree": 9, "disagree": 0}, "on_each_pair's_order": {"agree": 29, "disagree": 0, "too_close_to_tell": 7}, "mean_difference": 0.154, "mean_absolute_difference_as_percent_of_the_mean_size": 15.9, "mean_absolute_difference_in_changes_between_members_as_percent_of_their_mean_size": 18.5}, "optB88-vdW against r²SCAN+rVV10": {"on_each_member's_sign": {"agree": 9, "disagree": 0}, "on_each_pair's_order": {"agree": 28, "disagree": 0, "too_close_to_tell": 8}, "mean_difference": -0.15, "mean_absolute_difference_as_percent_of_the_mean_size": 16.8, "mean_absolute_difference_in_changes_between_members_as_percent_of_their_mean_size": 34.3}, "HSE06-D3(BJ) against r²SCAN+rVV10": {"on_each_member's_sign": {"agree": 9, "disagree": 0}, "on_each_pair's_order": {"agree": 30, "disagree": 0, "too_close_to_tell": 6}, "mean_difference": 0.0256, "mean_absolute_difference_as_percent_of_the_mean_size": 4.9, "mean_absolute_difference_in_changes_between_members_as_percent_of_their_mean_size": 15.8}, "ωB97M-V against r²SCAN+rVV10": {"on_each_member's_sign": {"agree": 7, "disagree": 0}, "on_each_pair's_order": {"agree": 17, "disagree": 0, "too_close_to_tell": 4}, "mean_difference": -0.0671, "mean_absolute_difference_as_percent_of_the_mean_size": 6.7, "mean_absolute_difference_in_changes_between_members_as_percent_of_their_mean_size": 12.1}}}, {"quantity": "the energy of the fastest reaction's top on the layer with one molecule missing, from the reactants, in eV", "methods_and_checks": ["Plane-wave PAW DFT on slabs in the DFT code. Learned potentials proposed the structures, r²SCAN+rVV10 converged them, and any other method is a single point on those. Energies have no zero-point terms. Each member has the fastest of its searched reactions, by transition-state theory at 250 °C and 10 Pa, so the sort can change along the series. A product can fall back until its by-product leaves, or until a further step uses it up, which is assumed to take a second. An H atom that splits off an arriving molecule on a metal is assumed not to return. The layer is one packing in a small periodic cell, on an ideal slab, and a missing molecule repeats in every cell. A real layer has a range of gaps, and boundaries and dirt, and can spread aside to make room. A co-reactant can also change it, as by hydrolysing a silane's remaining ligands. So these numbers don't say whether a real film grows. No barrier in a layer has been checked against a measurement. Forty cases on layers were searched again, from another seed and with twice the effort. In r²SCAN+rVV10, 76 bound states moved by 0.06 eV on average (5% of the binding), and three were lower by 0.2 to 0.9 eV. 126 reactions' tops moved by 0.15 eV (13% of their mean distance from the gas's level): 12 were lower by 0.2 to 1.3 eV, and 14 higher by 0.2 to 1.0. So the fastest rate at 250 °C moved over a hundredfold on 17 of 75 faces. Both searches share their potentials and their rules for sites, and can miss the same path. These are calculated steps on ideal slabs, and no forecast of whether or where a film grows, even where the methods agree. A rule that we built on such steps called 22 of 50 published cases of selective deposition rightly (44%), where always saying “no selectivity” gets 25."], "members": [{"member": "Hf(NMe₂)₄ [tetrakis(dimethylamido)hafnium]", "note": "Hf(NMe₂)₄ → its products* (H–N formed). It's taken to have no barrier, which DFT didn't test. Somewhere on its path other bonds changed too, or an inhibitor was pushed up."}, {"member": "HfCl₄ [hafnium tetrachloride]", "note": "O–H* + HfCl₄ → O–HfCl₃* + HCl.", "r²SCAN+rVV10": -1.16, "rev-vdW-DF2": -0.94, "optB88-vdW": -1.18, "HSE06-D3(BJ)": -1.16, "ωB97M-V": -1.11}, {"member": "HfCp(NMe₂)₃ [(cyclopentadienyl)tris(dimethylamido)hafnium]", "note": "O–H* + HfCp(NMe₂)₃ → O–Hf(C₅H₅)(NMe₂)₂* + HNMe₂. Its top is a constrained structure, and no saddle.", "r²SCAN+rVV10": -1.44, "rev-vdW-DF2": -1.35, "optB88-vdW": -1.79, "HSE06-D3(BJ)": -1.44, "ωB97M-V": -1.49}, {"member": "Mo(CO)₆ [hexacarbonylmolybdenum]", "note": "[C₄H₇O₂]* + Mo(CO)₆ → [C₄H₇O₂]Mo(CO)₅* + CO, where the inhibitor's group is in square brackets.", "r²SCAN+rVV10": 0.56, "rev-vdW-DF2": 0.66, "optB88-vdW": 0.33, "HSE06-D3(BJ)": 0.56, "ωB97M-V": 0.5}, {"member": "MoCl₅ [molybdenum pentachloride]", "note": "O–H* + MoCl₅ → O–MoCl₄* + HCl.", "r²SCAN+rVV10": -0.24, "rev-vdW-DF2": -0.08, "optB88-vdW": -0.38, "HSE06-D3(BJ)": -0.22}, {"member": "MoO₂Cl₂ [dichlorodioxomolybdenum]", "note": "O–H* + MoO₂Cl₂ → O–MoO₂Cl* + HCl.", "r²SCAN+rVV10": -0.37, "rev-vdW-DF2": -0.13, "optB88-vdW": -0.34, "HSE06-D3(BJ)": -0.28, "ωB97M-V": -0.31}, {"member": "Ru(EtCp)₂ [bis(ethylcyclopentadienyl)ruthenium]", "note": "O–H* + Ru(EtCp)₂ → O–Ru(EtCp)* + EtCpH.", "r²SCAN+rVV10": 1.19, "rev-vdW-DF2": 1.21, "optB88-vdW": 0.71, "HSE06-D3(BJ)": 1.38, "ωB97M-V": 1.34}, {"member": "Ru(tmm)(CO)₃ [tricarbonyl(trimethylenemethane)ruthenium]", "note": "O–H* + Ru(tmm)(CO)₃ → O–Ru(CO)₃(tmm·H)*.", "r²SCAN+rVV10": 0.46, "rev-vdW-DF2": 0.47, "optB88-vdW": 0.16, "HSE06-D3(BJ)": 0.42, "ωB97M-V": 0.37}, {"member": "RuO₄ [ruthenium tetroxide]", "note": "[C₄H₆O₂]H* + RuO₄ → [C₄H₆O₂]ORuO₂(OH)*, where the inhibitor's group is in square brackets.", "r²SCAN+rVV10": 0.63, "rev-vdW-DF2": 0.71, "optB88-vdW": 0.57, "HSE06-D3(BJ)": 0.6}], "agreement": {"margin": 0.1, "all methods": {"on_each_member's_sign": {"agree": 7, "disagree": 0, "too_close_to_tell": 1}, "on_each_pair's_order": {"agree": 25, "disagree": 0, "too_close_to_tell": 3}}, "rev-vdW-DF2 against r²SCAN+rVV10": {"on_each_member's_sign": {"agree": 7, "disagree": 0, "too_close_to_tell": 1}, "on_each_pair's_order": {"agree": 25, "disagree": 0, "too_close_to_tell": 3}, "mean_difference": 0.115, "mean_absolute_difference_as_percent_of_the_mean_size": 15.2, "mean_absolute_difference_in_changes_between_members_as_percent_of_their_mean_size": 9.3}, "optB88-vdW against r²SCAN+rVV10": {"on_each_member's_sign": {"agree": 8, "disagree": 0}, "on_each_pair's_order": {"agree": 25, "disagree": 0, "too_close_to_tell": 3}, "mean_difference": -0.194, "mean_absolute_difference_as_percent_of_the_mean_size": 26.6, "mean_absolute_difference_in_changes_between_members_as_percent_of_their_mean_size": 19.5}, "HSE06-D3(BJ) against r²SCAN+rVV10": {"on_each_member's_sign": {"agree": 8, "disagree": 0}, "on_each_pair's_order": {"agree": 25, "disagree": 0, "too_close_to_tell": 3}, "mean_difference": 0.0287, "mean_absolute_difference_as_percent_of_the_mean_size": 6.1, "mean_absolute_difference_in_changes_between_members_as_percent_of_their_mean_size": 7.4}, "ωB97M-V against r²SCAN+rVV10": {"on_each_member's_sign": {"agree": 6, "disagree": 0}, "on_each_pair's_order": {"agree": 14, "disagree": 0, "too_close_to_tell": 1}, "mean_difference": 0.01, "mean_absolute_difference_as_percent_of_the_mean_size": 8.9, "mean_absolute_difference_in_changes_between_members_as_percent_of_their_mean_size": 8.7}}}]}